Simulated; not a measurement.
{"formula": "Na3P", "space_group": "P6_3cm", "property": "Bader charges", "method": {"name": "r²SCAN, with Bader's analysis of the density", "program": "our DFT code", "known_error": "In our tests on over 100 crystals, our DFT code's and VASP's mean charges of an element differed by 0.01 e in the median, and by about 0.3 e at most, in perchlorates, where our DFT code's match a calculation with all the electrons."}, "notes": ["A Bader charge is not an oxidation state: in a salt it's usually smaller, and in an alloy it also counts how the atoms share the space.", "Our own script averages the atoms' charges, and gives any maximum of the density on a bond between two like atoms of a non-metal or metalloid to those atoms."], "values": {"mean_charges_e": {"Na": 0.77, "P": -2.32}, "mean_basin_volumes_Å3": {"Na": 11.4, "P": 58.3}}, "structure": {"cell": {"a": 8.546, "c": 8.766}, "sites": [["Na", "2a", 0, 0, 0], ["Na", "4b", "1/3", "2/3", 0.0542], ["Na", "6c", 0.3056, 0, 0.2046], ["Na", "6c", 0.3579, 0, 0.8662], ["P", "6c", 0.3313, 0, 0.5354]], "relaxed_in": "r²SCAN", "starting_structure": "a guess, made by putting other elements into another crystal's structure, and relaxing or resizing it with learned potentials"}, "ground_state": {"method": "r²SCAN", "program": "our DFT code", "energy_above_hull_meV_per_atom": 0, "magnetic_order": "none"}, "notes_on_the_results": {"notes": ["The remaining notes are on the crystal's structure and ground state.", "At its size, the gap in r²SCAN is typically 20 to 40% too narrow, by our tests, and can be under half the real one."]}, "run_times": {"this_property": ["Our DFT code, r²SCAN single point with Bader charges (24 atoms, 5×5×5 k-mesh): 22 s on 4 vCPUs (AMD EPYC)."]}}